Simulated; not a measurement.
{"material": "Cm AlGa₃N₄(010) [wurtzite (11-20)] on R-3 MnTiO₃(01-12)", "family": "junctions of semiconductors and insulators", "design": {"substrate": "MnTiO3", "film": "AlGa3N4", "fit": 1}, "method": "One abrupt interface between two stoichiometric slabs in vacuum, at 0 K, with the film strained to the substrate. Indices are on the axes of each space group's standard setting. Each crystal was relaxed beforehand in r²SCAN+rVV10 in VASP. The learned potential PET-MAD ranked its faces and endings, and with D3 chose the arrangement, and but for magnetic metals and some other magnets set the film's thinning and inner displacements and each slab's far face, which DFT holds as they are. r²SCAN+rVV10 in our DFT code (PAW, 480 eV, dipole correction) relaxed up to 6 Å on each side of the interface, and the same atoms of each slab alone, for up to three pairs of endings. The values are those of the pair with the highest work of separation less the cost of its two cuts, which is the potential's less what the bare slabs gain in DFT. Band edges are those of the unstrained bulk crystals in HSE06, plus any spin–orbit shift from r²SCAN in VASP, lined up by the atoms' potentials in each slab's middle, and followed to the interface along any field there.", "check_against_measurements": {"summary": "The valence offsets were compared with published measurements on 103 pairs, whatever face was measured, and the conduction offsets on 40, many of them derived from measured gaps. They were 0.91 and 0.93 eV off (root mean square). Half of the valence offsets were within 0.38 eV, but 19 missed by over 1 eV, and the worst by 3.9 eV. Sorted afterwards, those with a face that is said to be made neutral by a partly filled plane, or with a warning of a field, did no better than predicting no change, and those with a gap of over 6 eV were about 1.2 eV off. The work and the dipole are unchecked. About a fifth of the library was added after this comparison: most of its magnets, ordered alloys and semimetals, every crystal of over 24 atoms, and those with Pr, Nd or a noble gas.", "properties": {"valence offset": {"bar": "missed, with a mean error in a change of 0.92 eV, against a bar of 0.35 and 1.76 for predicting no change", "least_change_taken_as_resolved": "0.95 eV"}, "conduction offset": {"bar": "missed, with a mean error in a change of 0.70 eV, against a bar of 0.35 and 1.42 for predicting no change", "least_change_taken_as_resolved": "0.95 eV"}}}, "known_limit": "Our DFT code often warns that a k-mesh, which is shifted off Γ, lacks the crystal's symmetry. For 107 bulk crystals with that warning, the HSE06 gaps were within 0.1 eV of VASP's. Its effect on the slabs is untested.", "warnings": ["HSE06 can miss a magnet's gap by over 1 eV. It makes those of iron(III)'s and chromium(III)'s oxides too wide, and those of manganese(II)'s compounds too narrow.", "AlGa₃N₄ is a small ordered cell, which stands for a crystal whose mixed atoms are usually disordered. Its gap and band edges may differ from a random one's by a few tenths of an eV.", "Nothing tests how far the two crystals would react in time, or whether this interface could be grown. Other faces, endings or oxygen contents can give very different values."], "substrate": {"formula": "MnTiO3", "space_group": "R-3", "lattice_lengths_A": [5.113, 5.113, 14.144], "face": "(01-12)", "cells_in_the_ending": 1, "outer_planes_before_relaxing": "O₂, MnTi at 0.4 Å, O₂ at 1.2 Å, MnTiO at 2.1 Å", "on_the_relaxed_bare_face": "each element's outermost atom lies at a depth of 0.0 Å for O, 0.4 Å for Mn and 0.6 Å for Ti", "space_group_note": "The group is that without the spins. The cell was relaxed in a magnetic order of lower symmetry.", "hse06_gap_eV": 3.36, "r2scan_rvv10_gap_without_spin_orbit_coupling_eV": 1.86, "spin_orbit_coupling_included": false, "bare_ionisation_energy_eV": 6.0, "bare_electron_affinity_eV": 2.64}, "film": {"formula": "AlGa3N4", "space_group": "Cm", "lattice_lengths_A": [11.642, 3.161, 5.475], "face": "(010)", "cells_in_the_ending": 1, "outer_planes_before_relaxing": "AlGa₃N₄, AlGa₃N₄ at 1.6 Å", "on_the_relaxed_bare_face": "each element's outermost atom lies at a depth of 0.0 Å for N, 0.2 Å for Ga and 0.3 Å for Al", "note": "The lattice lengths are the unstrained crystal's, and the bare levels the strained film's.", "hse06_gap_eV": 3.73, "r2scan_rvv10_gap_without_spin_orbit_coupling_eV": 2.87, "spin_orbit_coupling_included": true, "bare_ionisation_energy_eV": 6.7, "bare_electron_affinity_eV": 2.97}, "fit": "1 cell of AlGa₃N₄(010) on 2 of MnTiO₃(01-12), with [001] along [01-1-1], in 56.9 Å² and 196 atoms; the film is strained by +1.6% and −0.5% in the plane and −0.4% along its normal", "values": {"valence_offset_eV": -0.31, "conduction_offset_eV": 0.07, "work_of_separation_J_per_m2": 2.73, "shortest_distance_across_A": 1.82, "interface_dipole_eV": 0.39, "alignment": "between types I and II, as the two conduction edges are nearly level"}, "standard_errors": {}, "definitions": {"valence_offset_eV": "The film's valence edge less the substrate's.", "conduction_offset_eV": "The film's conduction edge less the substrate's.", "work_of_separation_J_per_m2": "The energy to part the interface into two relaxed slabs, with the film still strained.", "shortest_distance_across_A": "The shortest distance between an atom of the substrate and one of the film.", "interface_dipole_eV": "How far joining raises the film's levels against the substrate's, from where a common vacuum level puts them."}, "search": ["the learned potential PET-MAD, with D3's dispersion, relaxed 32 placings, and has a work of separation of 2.71 J/m² for this one", "MnTiO₃ ends, before relaxing and in one cell of its face, in O₂, MnTi at 0.4 Å, O₂ at 1.2 Å, MnTiO at 2.1 Å", "AlGa₃N₄ ends, before relaxing and in one cell of its face, in AlGa₃N₄, AlGa₃N₄ at 1.6 Å", "AlGa₃N₄'s indices are on its ordered cell's axes, and its (010) is the (11-20) face of its parent wurtzite", "the potential has no spin, and was given Mg in place of Mn"], "other_endings": [], "bonding": "shortest distance across 1.82 Å (Al–O, the film's atom first); contacts within 1.17 times their covalent radii and 0.7 Å of both atoms' shortest: Al–O 1.8 per nm² at 1.82 Å, Ga–O 5.3 per nm² at 1.89–1.93 Å, N–Ti 3.5 per nm² at 2.02–2.03 Å, N–Mn 3.5 per nm² at 2.06–2.07 Å", "magnetism": ["bulk MnTiO₃ is antiferromagnetic, with 4.4 µB on Mn, which came lowest from 8 collinear starts in VASP's r²SCAN before it was relaxed, though another nearly ties with it; longer and non-collinear orders weren't tried, and the real crystal's may differ", "in our DFT code's spheres, which differ from VASP's, its magnetic atoms nearest the interface have 3.9 to 4.0 µB on Mn, against 3.9 µB on Mn at the bare face; inside the slab they have 4.0 µB on Mn", "MnTiO₃'s cells are counted as magnetic ones, and its slab's moments needn't cancel", "with spins started as in the bulk, the joined cell has 0.0 µB, and its parts 0.0"], "moments_of_the_structures_atoms_bohr_magnetons": [0.01, -0.01, -3.88, -0.08, 0.01, 0.01, -0.02, 3.96, 0.0, -0.02, -0.0, 0.0, -3.93, -0.02, 0.0, -0.0, 0.01, 4.03, -0.0, 0.0, -0.0, 0.0, -4.04, -0.02, 0.0, -0.0, 0.01, 4.04, -0.0, 0.0, -0.0, 0.0, -4.03, -0.01, 0.0, -0.0, 0.01, 4.0, -0.0, 0.0, -0.0, 0.01, -3.98, -0.01, 0.01, -0.01, 0.01, 3.93, 0.02, 0.01, 0.01, -0.01, -3.88, -0.08, 0.01, 0.01, -0.02, 3.96, 0.0, -0.02, -0.0, 0.0, -3.93, -0.02, 0.0, -0.0, 0.01, 4.03, -0.0, 0.0, -0.0, 0.0, -4.04, -0.02, 0.0, -0.0, 0.01, 4.04, -0.0, 0.0, -0.0, 0.0, -4.03, -0.01, 0.0, -0.0, 0.01, 4.01, -0.0, 0.0, -0.0, 0.01, -3.97, -0.01, 0.01, -0.01, 0.01, 3.95, 0.02, 0.01, 0.0, 0.0, 0.0, -0.0, -0.0, -0.0, -0.0, -0.0, 0.0, 0.0, 0.0, -0.0, 0.0, -0.0, 0.0, -0.0, 0.0, 0.0, 0.0, 0.0, 0.0, -0.0, 0.0, 0.0, 0.0, 0.0, 0.0, -0.0, 0.0, -0.0, 0.0, 0.0, 0.0, 0.0, 0.0, 0.0, 0.0, -0.0, 0.0, 0.0, 0.0, 0.0, -0.0, -0.0, 0.0, -0.0, 0.0, 0.0, 0.0, 0.0, 0.0, 0.0, 0.0, -0.0, 0.0, -0.0, 0.0, 0.0, 0.0, -0.0, 0.0, -0.0, 0.0, -0.0, 0.0, 0.0, 0.0, 0.0, 0.0, -0.0, 0.0, -0.0, -0.0, 0.0, -0.0, 0.0, 0.0, 0.0, 0.0, 0.0, -0.0, 0.0, -0.0, 0.0, 0.0, 0.0, 0.0, 0.0, 0.0, 0.0, 0.0, 0.0, 0.02, -0.0, 0.01, -0.0], "structure": {"cell_A": [[0.0, 5.563, 0.0], [-10.226, 0.0, 0.0], [0.0, 0.0, 50.4]], "symbols": "O O Mn Ti O O Ti Mn O O O O Mn Ti O O Ti Mn O O O O Mn Ti O O Ti Mn O O O O Mn Ti O O Ti Mn O O O O Mn Ti O O Ti Mn O O O O Mn Ti O O Ti Mn O O O O Mn Ti O O Ti Mn O O O O Mn Ti O O Ti Mn O O O O Mn Ti O O Ti Mn O O O O Mn Ti O O Ti Mn O O Ga Ga Ga Al N N N N Ga Ga Ga Al N N N N Ga Ga Ga Al N N N N Ga Ga Ga Al N N N N Ga Ga Ga Al N N N N Ga Ga Ga Al N N N N Ga Ga Ga Al N N N N Ga Ga Ga Al N N N N Ga Ga Ga Al N N N N Ga Ga Ga Al N N N N Ga Ga Ga Al N N N N Ga Ga Ga Al N N N N", "substrate_atoms": 100, "positions_from_the_learned_potential_A": [[-0.75, 4.11, 7.29], [-1.63, 1.23, 7.38], [-2.43, 3.13, 7.69], [-5.33, 0.19, 7.79], [-4.04, 1.78, 8.24], [-3.52, 4.75, 8.38], [-2.69, 0.68, 9.09], [-5.06, 3.32, 9.11], [-0.88, 5.51, 9.5], [-1.84, 2.63, 9.59], [-3.28, 0.79, 10.86], [-4.24, 3.55, 10.98], [-5.12, 5.55, 11.31], [-2.55, 2.76, 11.28], [-1.56, 4.17, 11.96], [-1.0, 1.63, 12.08], [-5.11, 3.06, 12.79], [-2.56, 0.21, 12.83], [-3.43, 2.26, 13.08], [-4.43, 4.98, 13.25], [-0.68, 3.17, 14.55], [-1.68, 0.33, 14.72], [-2.56, 2.38, 14.96], [-5.11, 5.09, 15.0], [-4.11, 0.96, 15.72], [-3.56, 3.98, 15.83], [-2.56, 5.41, 16.55], [-5.11, 2.56, 16.59], [-0.88, 4.61, 16.83], [-1.88, 1.76, 17.0], [-3.24, 5.52, 18.3], [-4.24, 2.68, 18.47], [-5.11, 4.72, 18.72], [-2.56, 1.88, 18.76], [-1.55, 3.32, 19.43], [-0.99, 0.75, 19.55], [-5.11, 2.18, 20.25], [-2.55, 4.94, 20.24], [-3.43, 1.38, 20.55], [-4.4, 4.14, 20.63], [-0.7, 2.33, 21.99], [-1.65, 5.05, 22.06], [-2.58, 1.53, 22.37], [-5.05, 4.29, 22.37], [-4.09, 0.16, 23.06], [-3.53, 3.18, 23.15], [-2.49, 4.63, 23.92], [-5.18, 1.65, 23.85], [-0.73, 3.97, 24.2], [-2.04, 0.96, 24.26], [-5.86, 4.11, 7.29], [-6.74, 1.23, 7.38], [-7.54, 3.13, 7.69], [-0.22, 0.19, 7.79], [-9.16, 1.78, 8.24], [-8.64, 4.75, 8.38], [-7.8, 0.68, 9.09], [-10.17, 3.32, 9.11], [-5.99, 5.51, 9.5], [-6.96, 2.63, 9.59], [-8.39, 0.79, 10.86], [-9.36, 3.55, 10.98], [-0.0, 5.55, 11.31], [-7.67, 2.76, 11.28], [-6.67, 4.17, 11.96], [-6.11, 1.63, 12.08], [0.0, 3.06, 12.79], [-7.67, 0.21, 12.83], [-8.55, 2.26, 13.08], [-9.55, 4.98, 13.25], [-5.79, 3.17, 14.55], [-6.79, 0.33, 14.72], [-7.67, 2.38, 14.96], [0.0, 5.09, 15.0], [-9.23, 0.96, 15.72], [-8.67, 3.98, 15.83], [-7.67, 5.41, 16.55], [0.0, 2.56, 16.59], [-5.99, 4.61, 16.83], [-6.99, 1.76, 17.0], [-8.35, 5.52, 18.3], [-9.35, 2.68, 18.47], [0.0, 4.72, 18.72], [-7.67, 1.88, 18.76], [-6.66, 3.32, 19.44], [-6.1, 0.75, 19.56], [-0.0, 2.18, 20.25], [-7.66, 4.94, 20.25], [-8.55, 1.38, 20.55], [-9.51, 4.14, 20.62], [-5.82, 2.34, 22.0], [-6.77, 5.04, 22.08], [-7.71, 1.55, 22.37], [-10.17, 4.3, 22.36], [-9.23, 0.16, 23.1], [-8.64, 3.19, 23.15], [-7.6, 4.64, 23.92], [-0.07, 1.7, 23.86], [-5.79, 4.07, 24.27], [-7.16, 0.97, 24.25], [-7.23, 4.98, 42.87], [-4.66, 0.88, 42.85], [-2.12, 4.96, 42.86], [-9.79, 0.87, 42.84], [-5.41, 4.76, 43.01], [-2.85, 1.08, 43.11], [-0.31, 4.81, 43.06], [-8.04, 1.05, 43.07], [-2.21, 2.01, 41.56], [-9.9, 3.82, 41.55], [-7.34, 2.0, 41.56], [-4.79, 3.83, 41.53], [-0.26, 1.96, 41.5], [-7.96, 3.83, 41.52], [-5.39, 2.04, 41.51], [-2.89, 3.83, 41.52], [-7.32, 4.78, 39.91], [-4.78, 1.05, 39.91], [-2.22, 4.77, 39.91], [-9.89, 1.05, 39.91], [-5.36, 4.73, 39.93], [-2.83, 1.06, 39.95], [-0.27, 4.8, 39.93], [-7.99, 1.05, 39.94], [-2.21, 1.99, 38.36], [-9.89, 3.84, 38.36], [-7.34, 1.98, 38.36], [-4.79, 3.84, 38.36], [-0.25, 1.96, 38.36], [-7.95, 3.82, 38.36], [-5.39, 2.03, 38.36], [-2.88, 3.82, 38.36], [-7.33, 4.77, 36.78], [-4.78, 1.06, 36.79], [-2.23, 4.76, 36.78], [-9.9, 1.06, 36.78], [-5.37, 4.74, 36.79], [-2.84, 1.04, 36.78], [-0.27, 4.81, 36.79], [-8.0, 1.04, 36.78], [-2.21, 1.99, 35.21], [-9.89, 3.84, 35.21], [-7.34, 1.98, 35.21], [-4.79, 3.84, 35.21], [-0.25, 1.96, 35.21], [-7.95, 3.82, 35.21], [-5.39, 2.03, 35.21], [-2.88, 3.82, 35.21], [-7.33, 4.77, 33.63], [-4.78, 1.06, 33.63], [-2.23, 4.76, 33.63], [-9.9, 1.06, 33.63], [-5.37, 4.74, 33.63], [-2.84, 1.04, 33.63], [-0.27, 4.81, 33.64], [-8.0, 1.04, 33.63], [-2.21, 1.99, 32.06], [-9.89, 3.84, 32.06], [-7.34, 1.98, 32.06], [-4.79, 3.84, 32.06], [-0.25, 1.96, 32.06], [-7.95, 3.82, 32.06], [-5.39, 2.03, 32.06], [-2.88, 3.82, 32.06], [-7.32, 4.77, 30.48], [-4.78, 1.05, 30.5], [-2.23, 4.76, 30.48], [-9.89, 1.05, 30.5], [-5.36, 4.74, 30.49], [-2.84, 1.04, 30.49], [-0.28, 4.81, 30.49], [-8.0, 1.04, 30.49], [-2.2, 2.0, 28.92], [-9.9, 3.83, 28.93], [-7.33, 1.99, 28.93], [-4.79, 3.83, 28.92], [-0.25, 1.96, 28.95], [-7.95, 3.84, 28.9], [-5.39, 2.02, 28.95], [-2.89, 3.83, 28.9], [-7.33, 4.8, 27.33], [-4.77, 1.04, 27.36], [-2.25, 4.79, 27.32], [-9.88, 1.06, 27.38], [-5.38, 4.75, 27.35], [-2.83, 1.06, 27.35], [-0.3, 4.83, 27.35], [-7.99, 1.05, 27.35], [-2.14, 2.03, 25.83], [-9.93, 3.78, 25.88], [-7.25, 2.01, 25.84], [-4.85, 3.78, 25.83], [-0.22, 1.99, 25.92], [-8.01, 3.88, 25.73], [-5.33, 2.03, 25.88], [-2.95, 3.89, 25.73]], "relaxed_positions_A": [[-0.75, 4.11, 7.29], [-1.63, 1.23, 7.38], [-2.43, 3.13, 7.69], [-5.33, 0.19, 7.79], [-4.04, 1.78, 8.24], [-3.52, 4.75, 8.38], [-2.69, 0.68, 9.09], [-5.06, 3.32, 9.11], [-0.88, 5.51, 9.5], [-1.84, 2.63, 9.59], [-3.28, 0.79, 10.86], [-4.24, 3.55, 10.98], [-5.12, 5.55, 11.31], [-2.55, 2.76, 11.28], [-1.56, 4.17, 11.96], [-1.0, 1.63, 12.08], [-5.11, 3.06, 12.79], [-2.56, 0.21, 12.83], [-3.43, 2.26, 13.08], [-4.43, 4.98, 13.25], [-0.68, 3.17, 14.55], [-1.68, 0.33, 14.72], [-2.56, 2.38, 14.96], [-5.11, 5.09, 15.0], [-4.11, 0.96, 15.72], [-3.56, 3.98, 15.83], [-2.56, 5.41, 16.55], [-5.11, 2.56, 16.59], [-0.88, 4.61, 16.83], [-1.88, 1.76, 17.0], [-3.24, 5.52, 18.3], [-4.24, 2.68, 18.47], [-5.11, 4.72, 18.72], [-2.56, 1.88, 18.76], [-1.56, 3.3, 19.47], [-0.99, 0.77, 19.57], [-5.11, 2.19, 20.28], [-2.54, 4.91, 20.32], [-3.44, 1.39, 20.55], [-4.41, 4.11, 20.69], [-0.65, 2.33, 22.05], [-1.62, 5.02, 22.15], [-2.56, 1.58, 22.39], [-5.03, 4.23, 22.45], [-4.05, 0.13, 23.06], [-3.49, 3.2, 23.23], [-2.48, 4.65, 24.0], [-5.14, 1.53, 24.0], [-0.7, 4.05, 24.31], [-2.12, 0.95, 24.41], [-5.86, 4.11, 7.29], [-6.74, 1.23, 7.38], [-7.54, 3.13, 7.69], [-0.22, 0.19, 7.79], [-9.16, 1.78, 8.24], [-8.64, 4.75, 8.38], [-7.8, 0.68, 9.09], [-10.17, 3.32, 9.11], [-5.99, 5.51, 9.5], [-6.96, 2.63, 9.59], [-8.39, 0.79, 10.86], [-9.36, 3.55, 10.98], [-0.0, 5.55, 11.31], [-7.67, 2.76, 11.28], [-6.67, 4.17, 11.96], [-6.11, 1.63, 12.08], [0.0, 3.06, 12.79], [-7.67, 0.21, 12.83], [-8.55, 2.26, 13.08], [-9.55, 4.98, 13.25], [-5.79, 3.17, 14.55], [-6.79, 0.33, 14.72], [-7.67, 2.38, 14.96], [0.0, 5.09, 15.0], [-9.23, 0.96, 15.72], [-8.67, 3.98, 15.83], [-7.67, 5.41, 16.55], [0.0, 2.56, 16.59], [-5.99, 4.61, 16.83], [-6.99, 1.76, 17.0], [-8.35, 5.52, 18.3], [-9.35, 2.68, 18.47], [0.0, 4.72, 18.72], [-7.67, 1.88, 18.76], [-6.67, 3.3, 19.47], [-6.11, 0.77, 19.58], [0.0, 2.19, 20.27], [-7.65, 4.91, 20.32], [-8.55, 1.39, 20.55], [-9.52, 4.11, 20.68], [-5.77, 2.33, 22.07], [-6.73, 5.01, 22.17], [-7.69, 1.59, 22.4], [-10.16, 4.24, 22.44], [-9.18, 0.13, 23.11], [-8.61, 3.21, 23.24], [-7.59, 4.66, 24.0], [-0.02, 1.59, 24.01], [-5.76, 4.15, 24.38], [-7.25, 0.96, 24.4], [-7.23, 4.98, 42.95], [-4.67, 0.89, 42.94], [-2.13, 4.97, 42.94], [-9.8, 0.88, 42.92], [-5.42, 4.77, 43.09], [-2.86, 1.09, 43.19], [-0.32, 4.82, 43.14], [-8.04, 1.06, 43.15], [-2.22, 2.02, 41.64], [-9.91, 3.83, 41.63], [-7.35, 2.01, 41.64], [-4.8, 3.83, 41.61], [-0.27, 1.97, 41.58], [-7.97, 3.84, 41.6], [-5.4, 2.05, 41.6], [-2.9, 3.84, 41.6], [-7.33, 4.78, 40.0], [-4.79, 1.06, 39.99], [-2.23, 4.78, 39.99], [-9.9, 1.06, 39.99], [-5.37, 4.74, 40.01], [-2.84, 1.07, 40.03], [-0.28, 4.81, 40.02], [-8.0, 1.06, 40.02], [-2.22, 1.99, 38.44], [-9.9, 3.85, 38.44], [-7.35, 1.98, 38.44], [-4.79, 3.85, 38.44], [-0.26, 1.97, 38.44], [-7.96, 3.83, 38.44], [-5.39, 2.04, 38.44], [-2.89, 3.82, 38.44], [-7.33, 4.78, 36.87], [-4.79, 1.06, 36.87], [-2.23, 4.77, 36.87], [-9.91, 1.07, 36.87], [-5.37, 4.75, 36.87], [-2.84, 1.05, 36.87], [-0.28, 4.82, 36.87], [-8.0, 1.04, 36.87], [-2.22, 1.99, 35.29], [-9.9, 3.85, 35.29], [-7.35, 1.98, 35.29], [-4.79, 3.85, 35.29], [-0.26, 1.97, 35.29], [-7.96, 3.83, 35.29], [-5.39, 2.04, 35.29], [-2.89, 3.82, 35.29], [-7.33, 4.78, 33.72], [-4.79, 1.06, 33.72], [-2.23, 4.77, 33.72], [-9.91, 1.07, 33.72], [-5.37, 4.75, 33.72], [-2.84, 1.05, 33.72], [-0.28, 4.82, 33.72], [-8.0, 1.04, 33.72], [-2.22, 1.99, 32.14], [-9.9, 3.85, 32.14], [-7.35, 1.98, 32.14], [-4.79, 3.85, 32.14], [-0.26, 1.97, 32.14], [-7.96, 3.83, 32.14], [-5.39, 2.04, 32.14], [-2.89, 3.82, 32.14], [-7.33, 4.78, 30.56], [-4.79, 1.06, 30.58], [-2.24, 4.77, 30.56], [-9.9, 1.06, 30.58], [-5.37, 4.75, 30.57], [-2.85, 1.05, 30.57], [-0.29, 4.82, 30.57], [-8.0, 1.04, 30.57], [-2.21, 2.0, 29.01], [-9.91, 3.84, 29.0], [-7.34, 2.0, 29.01], [-4.8, 3.84, 29.0], [-0.26, 1.97, 29.04], [-7.96, 3.84, 28.98], [-5.4, 2.04, 29.03], [-2.89, 3.84, 28.98], [-7.34, 4.81, 27.4], [-4.78, 1.05, 27.46], [-2.25, 4.8, 27.4], [-9.89, 1.06, 27.47], [-5.39, 4.75, 27.43], [-2.85, 1.07, 27.44], [-0.31, 4.84, 27.44], [-8.0, 1.06, 27.44], [-2.18, 2.06, 25.94], [-9.93, 3.8, 25.95], [-7.29, 2.05, 25.94], [-4.85, 3.79, 25.91], [-0.25, 2.01, 26.02], [-8.01, 3.89, 25.81], [-5.36, 2.04, 25.98], [-2.96, 3.89, 25.82]], "largest_force_eV_per_A": 0.033}, "run_times": ["structure search with the learned potential PET-MAD and D3 (196 atoms): 740 s on 16 vCPUs (AMD EPYC).", "r²SCAN+rVV10 potentials and edges of a bulk crystal in our DFT code, 2 runs (8 to 10 atoms): 8 to 14 s each on 16 vCPUs (AMD EPYC, Intel Xeon).", "HSE06 band edges of a bulk crystal in our DFT code, 2 runs (8 to 10 atoms): 14 to 20 s each on 16 vCPUs (AMD EPYC, Intel Xeon).", "r²SCAN+rVV10 relaxation of a slab in our DFT code, 3 runs (96 to 196 atoms): 62 to 1,399 s each on 16 vCPUs (AMD EPYC).", "r²SCAN+rVV10 single point of a slab in our DFT code, 3 runs (96 to 196 atoms): 36 to 327 s each on 16 vCPUs (AMD EPYC, Intel Xeon)."]}